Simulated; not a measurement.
{"title": "Ordered monolayers of R–NH₂ (R = dodecyl) on bare Mo(110)", "method": "Plane-wave PAW DFT in VASP 6.6.1, at 0 K with no vibrations. rev-vdW-DF2 relaxed the structures, and r²SCAN+rVV10, optB88-vdW and BEEF-vdW are single points on those. The three vdW-DFs use VASP's recommended PAW datasets at 500 eV, and r²SCAN+rVV10 harder ones at 600 eV. The single points have real-space projectors, a dipole correction and on a metal a finer mesh of k-points than the relaxations. Smearing is Gaussian, of 0.15 eV on a metal and otherwise 0.03, and energies are extrapolated to none. At each density, rigid molecules with extended chains were packed from random starts, the learned potential PET-MAD-S with D3 relaxed and varied the best of those, and DFT relaxed the lowest few. The free molecule is the lowest of up to four conformers, with its chain extended.", "known_errors": "This kind of calculation missed our marks against measured monolayers, each of which was compared at its measured density, or else at the one with the lowest energy per molecule. For 33 layers the change of work function was off by 0.5 to 0.6 eV (69 to 87%, by the functional), mostly too negative, which is about as poor as guessing one value. Only 8 of those were measured from a clean face, and there rev-vdW-DF2 was off by 0.4 eV (56%). The tilts of 22 were off by 23° (109%), mostly too large. The thicknesses of 13 were off by 18%, and the densities of 18 by 19%, both mostly too small. The energies are unchecked. A second, harder search of 55 random layers found a packing over 0.1 eV lower for 3 of them, by up to 0.3 eV (16%). It moved their changes of work function, which depend strongly on the packing, by about 0.14 eV (12%) on average, and by up to 1.6 eV. Finer k-points moved 16 layers' energies by at most 0.02 eV (0.3% on average). The layer is a perfect crystal with at most three molecules in its cell, on a flat face. So small a cell can space the heads unevenly, which overstates a layer's crowding. A real layer has disordered chains, domains and pinholes, and may rebuild the face, as thiolates do on Cu, Ag and Au by binding adatoms. The search started from the stated form of the head, with acidic protons free to move, so another form may be lower. No barrier to forming the layer, or to its falling apart, was calculated. The energies leave out the entropy that a gas loses on binding, and any solvent, so they don't by themselves say which density forms. ", "face": {"name": "bare Mo(110)", "made": "The slab was cut from the bulk crystal, with 4 atomic layers. The lowest 2 are held at the bulk's places. It keeps the lattice constants of r²SCAN+rVV10, and was relaxed again in each layer's own cell."}, "molecule": {"formula": "C₁₂H₂₇N", "smiles": "NCCCCCCCCCCCC", "R": "dodecyl"}, "equation": "R–NH₂ → RNH₂*", "notation": "* marks what is on the face, and a negative energy is downhill from the clean face and the gas. A tilt is from the face's normal, and the thickness runs from the clean face's highest atom to each molecule's highest, both other than H, and is averaged over the cell's molecules. The change of work function is that of the vacuum level over the face, against that under the slab.", "layers": [{"molecules_per_nm²": 4.77, "area_per_molecule_Å²": 21.0, "molecules_in_the_cell": 1, "k_points": "9×10", "energy_of_the_equation_per_molecule_eV": {"rev-vdW-DF2": -1.94, "r²SCAN+rVV10": -2.01, "optB88-vdW": -2.35, "BEEF-vdW": -1.49}, "energy_per_area_in_rev-vdW-DF2_eV_per_nm²": -9.3, "change_of_work_function_eV": {"rev-vdW-DF2": -2.7, "r²SCAN+rVV10": -2.85, "optB88-vdW": -2.7, "BEEF-vdW": -2.64}, "work_function_of_the_clean_slab_eV": {"rev-vdW-DF2": 4.83, "r²SCAN+rVV10": 4.76, "optB88-vdW": 4.85, "BEEF-vdW": 4.79}, "tilt_of_each_tail_degrees": [32], "thickness_Å": 15.5, "gauche_bonds_within_the_cell's_tails": 0, "each_molecule's_bonds_to_the_face_Å": ["N–Mo 2.34"], "packings_relaxed_with_the_potential": 65, "DFT's_other_packings_above_it_eV_per_molecule": [0.0, 0.04]}, {"molecules_per_nm²": 4.09, "area_per_molecule_Å²": 24.5, "molecules_in_the_cell": 2, "k_points": "5×8", "energy_of_the_equation_per_molecule_eV": {"rev-vdW-DF2": -1.98, "r²SCAN+rVV10": -2.08, "optB88-vdW": -2.39, "BEEF-vdW": -1.37}, "energy_per_area_in_rev-vdW-DF2_eV_per_nm²": -8.1, "change_of_work_function_eV": {"rev-vdW-DF2": -2.45, "r²SCAN+rVV10": -2.56, "optB88-vdW": -2.45, "BEEF-vdW": -2.41}, "work_function_of_the_clean_slab_eV": {"rev-vdW-DF2": 4.84, "r²SCAN+rVV10": 4.77, "optB88-vdW": 4.85, "BEEF-vdW": 4.8}, "tilt_of_each_tail_degrees": [46, 46], "thickness_Å": 12.8, "gauche_bonds_within_the_cell's_tails": 0, "each_molecule's_bonds_to_the_face_Å": ["N–Mo 2.31", "N–Mo 2.34"], "packings_relaxed_with_the_potential": 78, "DFT's_other_packings_above_it_eV_per_molecule": [0.02, 0.08]}, {"molecules_per_nm²": 3.58, "area_per_molecule_Å²": 28.0, "molecules_in_the_cell": 1, "k_points": "8×8", "energy_of_the_equation_per_molecule_eV": {"rev-vdW-DF2": -2.08, "r²SCAN+rVV10": -2.17, "optB88-vdW": -2.47, "BEEF-vdW": -1.58}, "energy_per_area_in_rev-vdW-DF2_eV_per_nm²": -7.4, "change_of_work_function_eV": {"rev-vdW-DF2": -2.32, "r²SCAN+rVV10": -2.43, "optB88-vdW": -2.33, "BEEF-vdW": -2.28}, "work_function_of_the_clean_slab_eV": {"rev-vdW-DF2": 4.86, "r²SCAN+rVV10": 4.76, "optB88-vdW": 4.85, "BEEF-vdW": 4.79}, "tilt_of_each_tail_degrees": [51], "thickness_Å": 11.9, "gauche_bonds_within_the_cell's_tails": 0, "each_molecule's_bonds_to_the_face_Å": ["N–Mo 2.31"], "packings_relaxed_with_the_potential": 78, "DFT's_other_packings_above_it_eV_per_molecule": [0.0, 0.08]}], "between_the_densities": {"molecules_per_nm²_with_the_lowest_energy_per_molecule": {"rev-vdW-DF2": 3.58, "r²SCAN+rVV10": 3.58, "optB88-vdW": 3.58, "BEEF-vdW": 3.58}, "one_density_is_within_0.05_eV_of_the_lowest_in_every_method": true, "energy_of_each_added_molecule_eV": {"from 3.58 to 4.09 per nm²": {"rev-vdW-DF2": -1.4, "r²SCAN+rVV10": -1.5, "optB88-vdW": -1.9, "BEEF-vdW": 0.1}, "from 4.09 to 4.77 per nm²": {"rev-vdW-DF2": -1.7, "r²SCAN+rVV10": -1.6, "optB88-vdW": -2.1, "BEEF-vdW": -2.3}}, "note": "An added molecule's energy is a small difference between two layers, which magnifies their errors several times."}, "structure_of_one_layer": {"molecules_per_nm²": 4.77, "cell_Å": [[0.908, 5.134, 0.0], [-3.63, 2.567, 0.0], [0.0, 0.0, 42.0]], "atoms_Å": ["Mo -2.72 3.85 1.00 held", "Mo -1.82 5.13 3.22 held", "Mo -1.82 1.28 5.44", "Mo -0.91 2.55 7.57", "Mo 0.00 3.85 1.00 held", "Mo 0.00 0.00 3.22 held", "Mo -2.72 3.86 5.44", "Mo -1.84 5.14 7.73", "Mo -1.82 1.28 1.00 held", "Mo -0.91 2.57 3.22 held", "Mo 0.00 3.85 5.46", "Mo 0.01 -0.00 7.56", "N -1.64 5.05 10.05", "C -2.65 4.35 10.87", "C -2.32 4.21 12.36", "C -3.39 3.39 13.07", "C -3.10 3.12 14.55", "C -4.18 2.28 15.23", "C -3.90 1.98 16.70", "C -4.98 1.14 17.37", "C -4.70 0.83 18.84", "C -5.79 -0.01 19.50", "C -5.53 -0.32 20.98", "C -6.62 -1.18 21.61", "C -6.37 -1.50 23.08", "H -0.72 4.59 10.14", "H -1.52 6.03 10.32", "H -3.61 4.88 10.72", "H -2.79 3.35 10.41", "H -1.33 3.71 12.47", "H -2.22 5.20 12.83", "H -4.37 3.89 12.97", "H -3.51 2.42 12.55", "H -2.12 2.61 14.65", "H -3.00 4.09 15.09", "H -4.30 1.32 14.68", "H -5.16 2.79 15.14", "H -3.78 2.93 17.25", "H -2.92 1.46 16.79", "H -5.96 1.66 17.28", "H -5.10 0.19 16.81", "H -4.58 1.78 19.39", "H -3.73 0.31 18.92", "H -6.77 0.51 19.40", "H -5.91 -0.96 18.94", "H -5.44 0.63 21.54", "H -4.55 -0.83 21.08", "H -7.60 -0.67 21.50", "H -6.72 -2.12 21.04", "H -6.30 -0.57 23.68", "H -7.17 -2.11 23.51", "H -5.42 -2.04 23.21"]}, "run_times": ["rev-vdW-DF2 relaxation of a molecule in VASP, with the learned potential PET-MAD-S choosing the steps, 2 runs (40 atoms): 335 to 375 s each on 32 vCPUs (AMD EPYC).", "single points of a molecule in VASP, in rev-vdW-DF2, optB88-vdW, BEEF-vdW (40 atoms): 439 s on 32 vCPUs (AMD EPYC).", "single points of a molecule in VASP, in r²SCAN+rVV10 (40 atoms): 391 s on 32 vCPUs (AMD EPYC).", "search over packings with the learned potential PET-MAD-S and D3, 2 runs (52 to 56 atoms): 200 to 262 s each on 16 vCPUs (AMD EPYC, Intel Xeon).", "rev-vdW-DF2 relaxation in VASP, with the learned potential PET-MAD-S choosing the steps, 9 runs (52 to 108 atoms): 1,491 to 10,279 s each on 32 vCPUs (AMD EPYC, Intel Xeon).", "rev-vdW-DF2 relaxation in VASP, with the learned potential PET-MAD-S choosing the steps, 10 runs (12 to 28 atoms): 813 to 3,658 s each on 16 vCPUs (AMD EPYC).", "single points in VASP, in rev-vdW-DF2, optB88-vdW, BEEF-vdW, 7 runs (52 to 108 atoms): 1,544 to 4,789 s each on 32 vCPUs (AMD EPYC, Intel Xeon).", "single points in VASP, in r²SCAN+rVV10, 6 runs (12 to 108 atoms): 1,374 to 9,021 s each on 32 vCPUs (AMD EPYC, Intel Xeon).", "single points in VASP, in rev-vdW-DF2, with spin, 3 runs (52 to 108 atoms): 676 to 2,159 s each on 32 vCPUs (AMD EPYC).", "single points in VASP, in rev-vdW-DF2, optB88-vdW, BEEF-vdW, 7 runs (12 to 28 atoms): 2,271 to 6,617 s each on 16 vCPUs (AMD EPYC).", "search over packings with the learned potential PET-MAD-S and D3 (108 atoms): 509 s on 32 vCPUs (AMD EPYC)."]}